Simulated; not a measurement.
{"reaction": "HfHI3 + BH3 → HfH2I2 + BH2I", "what": "Exchange of ligands in the gas: I on Hf changes places with H on the B of BH3.", "about": "One reaction of two uncharged molecules in the gas. The first is a precursor for atomic layer or chemical vapour deposition, a fragment of one or the product of its earlier exchanges, and the other a co-reactant, etchant, by-product or radical that it may meet. Such reactions run where doses overlap, and are only analogues of those on a surface. The reaction was listed by rule, so the same pair may react faster in another way, and its molecules may never have been made. Each is taken as a monomer, though some, such as BH3 and many of Al's, dimerise. Formulas show which atoms are joined, and no multiple bonds.", "method": {"program": "PySCF 2.15.1, in Gaussian basis sets with density fitting. Elements beyond Kr have scalar-relativistic core potentials, and lighter ones no relativity.", "search": "The learned potential OrbMol-v2 searched each molecule's shapes, conformers and spins. It sought the path from random guesses with the bonds half made, and by drawing the free molecules together, and followed each saddle down on both sides. Isomers of one complex are taken to interconvert freely.", "structures": "The lowest few forms of each molecule and the lowest path's saddles were relaxed in ωB97X-D3(BJ), in def2-TZVP with def2-SVP on C and H. So were that path's intermediates, and the reactants' complex and the deepest one where the potential binds them by over 34 kJ/mol, in one whole spin. That functional also gave the harmonic vibrations (by finite differences), the dipoles, the Mayer bond orders and the Hirshfeld charges, whose free atoms are spherical, spin-restricted Hartree–Fock ones.", "energies": "Single points on those structures in def2-TZVPD, with no counterpoise correction. ωB97M-V is the main method, and each molecule has the spin that is lowest in it. Open shells are unrestricted, and so is a singlet saddle, pair's complex or molecule with a partly filled d shell, where ωB97X-D3(BJ) finds that lower. Those states were tested for stability only in that functional, from which the others start. The d⁰ molecules of Cr, Ru and Os were tested too, unless a doubt says otherwise, but are taken as open shells only where all four functionals prefer that by 8 kJ/mol or more, since exact exchange favours it. Other singlet molecules are restricted and untested. r²SCAN has no exact exchange, and usually puts barriers too low. Spin–orbit coupling is left out, but for the levels of free O, OH and halogen atoms, which are from separate first-order PBE0 runs in our DFT code.", "CCSD(T)": "On restricted Hartree–Fock orbitals with a frozen core, in def2-TZVPP, plus MP2's change on going to def2-QZVPP. It isn't extrapolated to a complete basis. Transition metals' outer s and p shells, and the d shells of Ga to Br and In to I, are correlated in these valence bases with no counterpoise correction, which overbinds their saddles and complexes (by up to 26 kJ/mol, or 39%, in a few tests in MP2).", "thermal_terms": "Ideal gases at 1 bar, of rigid rotors with unscaled harmonic vibrations, each in one conformer. The entropy of modes under about 100 cm⁻¹ is damped by Grimme's formula. All the methods share these terms.", "rates": "Transition-state theory from the free reactants over each saddle, with Eckart's tunnelling. That is in series with their meeting, as hard spheres 5 Å across, and with the products' parting, by detailed balance with such a meeting (or for a single product, with its falling apart at kT/h). They're forward rates, in the limit of high pressure, with any complex in a steady state. An error of 10 kJ/mol changes one eightfold at 300 °C. The shared entropies' error can be tenfold too, and isn't in the spread."}, "known_errors": ["Against measurements on small molecules, ωB97M-V missed three of our five marks. Its reaction enthalpies are off by 7 kJ/mol on average (8%) in 27 cases with no transition metal, which passed, and by 20 (24%) in 14 with one, which missed. Its 16 rates of abstraction are off threefold on average, which passed. Its 12 other rates are off twentyfold, and their changes between like cases by 106%, which missed. The worst are its only two of transition metals: Ti(NMe2)4 with NH3 is ten million times too slow, for no known reason, and Fe(CO)4 with H2, which changes spin, 20,000 times too fast. Its 20 activation energies are off by 7 kJ/mol (42%), which missed. In that order CCSD(T), which lacks that Ti case, is off by 6%, 16%, elevenfold, eightfold and 21%. Four more cases have no calculated rate. Nearly all the rates are of silanes and germanes, and none is of Mo, W, Ru, Rh or Ir, nor of an exchange between centres, a silylation, an addition to an oxo or a transfer of O.", "In 47 random cases with a rate, most of them small, a separate search from other random starts gave one over ten times higher in 1 (2%), by 300,000 times, and over ten times lower in 2.", "DFT refines only the potential's lowest saddle for a stage, unless that fails. "], "molecules": {"HfHI3": {"spin": "singlet", "reacting_bonds": ["Hf–I 2.64 Å, order 1.23"], "charges_e": ["Hf +0.46"], "dipole_D": 0.49, "symmetry_number": 3}, "BH3": {"spin": "singlet", "reacting_bonds": ["B–H 1.20 Å, order 0.98"], "charges_e": ["B +0.18"], "dipole_D": 0.0, "symmetry_number": 6}, "HfH2I2": {"spin": "singlet", "reacting_bonds": ["Hf–H 1.83 Å, order 0.98"], "charges_e": ["Hf +0.55"], "dipole_D": 0.27, "symmetry_number": 2}, "BH2I": {"spin": "singlet", "reacting_bonds": ["B–I 2.10 Å, order 1.36"], "charges_e": ["B +0.12"], "dipole_D": 0.52, "symmetry_number": 2}}, "reaction_enthalpy_at_298_K_kJ_mol": {"ωB97M-V": 121.1, "PW6B95-D3(BJ)": 125.9, "PBE0-D3(BJ)": 122.4, "r²SCAN-D4": 123.7, "CCSD(T)": 130.0, "range": "8.9 kJ/mol, 7% of their mean size", "signs": "agree"}, "of_which_zero_point_kJ_mol": -2.1, "reaction_entropy_at_298_K_J_mol_K": 27.1, "ωB97M-V_reaction_free_energy_at_1_bar_kJ_mol": {"100 °C": 110.4, "200 °C": 106.7, "300 °C": 102.8, "400 °C": 98.8}, "paths": [{"whole_spin": "singlet", "tries": 64, "path": "The lowest found. A lower one may exist.", "stages": [{"no_barrier": "On the potential the free reactants can fall together into an intermediate with both the old and the new bonds with no barrier. ωB97X-D3(BJ) single points at 19 places on that approach, from +2 to -115 kJ/mol over those molecules in their lowest spins, show none over 4 kJ/mol, though one between two of them wouldn't show, and that functional and basis tend to bind more than ωB97M-V does."}, {"no_barrier": "On the potential the free products can fall together into an intermediate with both the old and the new bonds with no barrier. ωB97X-D3(BJ) single points at 26 places on that approach, from +1 to -268 kJ/mol over those molecules in their lowest spins, show none over 4 kJ/mol, though one between two of them wouldn't show, and that functional and basis tend to bind more than ωB97M-V does."}], "lowest_complexes_found": [{"what": "the reactants' complex", "enthalpy_over_the_free_reactants_at_298_K_kJ_mol": {"ωB97M-V": -215.9, "PW6B95-D3(BJ)": -232.3, "PBE0-D3(BJ)": -238.1, "r²SCAN-D4": -233.4, "range": "22.2 kJ/mol, 10% of their mean size", "signs": "agree"}, "entropy_at_298_K_J_mol_K": -153.5, "parting": ["Hf–I 2.65 Å, order 1.27", "B–H 1.26 Å, order 0.64"], "forming": ["Hf–H 2.09 Å, order 0.31", "B–I 4.02 Å, order 0.00"], "other_bonds_between_the_two": ["Hf–B 2.27 Å, order 0.63", "Hf–H 2.09 Å, order 0.31", "H–B 1.26 Å, order 0.64"], "charge_on_the_first_reactants_atoms_e": 0.13}, {"what": "an intermediate with both the old and the new bonds", "enthalpy_over_the_free_reactants_at_298_K_kJ_mol": {"ωB97M-V": -96.5, "PW6B95-D3(BJ)": -108.5, "PBE0-D3(BJ)": -113.4, "r²SCAN-D4": -104.9, "range": "16.9 kJ/mol, 16% of their mean size", "signs": "agree"}, "entropy_at_298_K_J_mol_K": -150.2, "parting": ["Hf–I 2.83 Å, order 0.66", "B–H 1.24 Å, order 0.72"], "forming": ["Hf–H 2.15 Å, order 0.24", "B–I 2.30 Å, order 0.75"], "other_bonds_between_the_two": ["Hf–B 2.41 Å, order 0.37", "Hf–H 2.15 Å, order 0.24"], "charge_on_the_first_reactants_atoms_e": 0.12}]}], "rates": {"no_saddle": "The methods enter only by the reaction's free energy, so their agreement says nothing of the rate's error.", "°C": [100, 200, 300, 400], "log10_rate_constant_cm3_per_molecule_and_s": {"ωB97M-V": [-25.1, -21.4, -18.9, -17.2], "PW6B95-D3(BJ)": [-25.8, -21.9, -19.4, -17.6], "PBE0-D3(BJ)": [-25.3, -21.5, -19.1, -17.3], "r²SCAN-D4": [-25.5, -21.7, -19.2, -17.4], "CCSD(T)": [-26.4, -22.4, -19.8, -17.9], "range": [1.3, 1.0, 0.9, 0.7]}, "ωB97M-V_log10_chance_per_collision": [-15.9, -12.2, -9.8, -8.1], "ωB97M-V_limited_at_300_°C_by": "the products' parting, so this is only a ceiling, and the need to line up can make the real rate far lower"}, "doubts": ["Some of these results are doubtful; see the notes after them."], "notes_on_the_results": {"doubts": ["At 100 °C and 1 bar a complex's free energy in ωB97M-V is 158 kJ/mol under both the free reactants' and the products'. So once collisions have cooled it the pair can be held there, and the products may come far more slowly than this rate, which counts only free reactants."]}, "run_times": ["search over shapes, conformers and spins, with the learned potential OrbMol-v2, 4 runs (4 to 5 atoms): 11 to 18 s each on 4 vCPUs (AMD EPYC, Intel Xeon).", "ωB97X-D3(BJ) relaxations and vibrations, and single points in four functionals, in PySCF, 2 runs (5 atoms): 145 to 166 s each on 8 vCPUs (AMD EPYC).", "ωB97X-D3(BJ) relaxations and vibrations, and single points in four functionals, in PySCF, 2 runs (4 atoms): 14 to 46 s each on 4 vCPUs (AMD EPYC).", "search for a reaction's path, with the learned potential OrbMol-v2 (9 atoms): 178 s on 16 vCPUs (AMD EPYC).", "ωB97X-D3(BJ) single points along a path, in PySCF, 2 runs (9 atoms): 243 to 249 s each on 8 vCPUs (AMD EPYC, Intel Xeon).", "ωB97X-D3(BJ) relaxation of a complex, its vibrations, and single points in four functionals, in PySCF, 2 runs (9 atoms): 536 to 577 s each on 8 vCPUs (AMD EPYC).", "CCSD(T) in a triple-zeta basis, and MP2 in that and a quadruple-zeta one, in PySCF (5 atoms): 740 s on 16 vCPUs (AMD EPYC).", "CCSD(T) in a triple-zeta basis, and MP2 in that and a quadruple-zeta one, in PySCF, 2 runs (4 atoms): 5 to 20 s each on 4 vCPUs (AMD EPYC).", "CCSD(T) in a triple-zeta basis, and MP2 in that and a quadruple-zeta one, in PySCF (5 atoms): 219 s on 8 vCPUs (AMD EPYC)."]}